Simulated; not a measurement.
{"formula": "FrPd2Sb", "space_group": "Pmmn", "property": "Bader charges", "method": {"name": "r²SCAN+rVV10, with Bader's analysis of the density", "program": "our DFT code", "known_error": "In our tests on over 100 crystals, our DFT code's and VASP's mean charges of an element differed by 0.01 e in the median, and by about 0.3 e at most, in perchlorates, where our DFT code's match a calculation with all the electrons."}, "notes": ["A Bader charge is not an oxidation state: in a salt it's usually smaller, and in an alloy it also counts how the atoms share the space.", "Our own script averages the atoms' charges, and gives any maximum of the density on a bond between two like atoms of a non-metal or metalloid to those atoms.", "Electrons between the atoms, as in an electride, count as an atom's unless the density has a maximum there.", "The values leave out spin–orbit coupling.", "The remaining notes are on the crystal's structure and ground state.", "Nearly all the compounds of Fr from which the hull is built are copies of like elements' compounds, so a missing competing phase is likelier than usual."], "values": {"mean_charges_e": {"Fr": 0.72, "Pd": -0.41, "Sb": 0.1}, "mean_basin_volumes_Å3": {"Fr": 43.2, "Pd": 23.1, "Sb": 28.4}}, "structure": {"origin_choice": 2, "cell": {"a": 4.583, "b": 7.346, "c": 6.994}, "sites": [["Fr", "2a", 0.25, 0.25, 0.1107], ["Pd", "4e", 0.25, 0.0625, 0.5899], ["Sb", "2b", 0.25, 0.75, 0.3998]], "relaxed_in": "r²SCAN+rVV10", "starting_structure": "a guess, made by putting other elements into another crystal's structure, with its cell estimated from like compounds, by learned potentials and a fit to DFT's volumes"}, "ground_state": {"method": "r²SCAN+rVV10", "program": "our DFT code", "energy_above_hull_meV_per_atom": 0, "magnetic_order": "none"}, "run_times": {"this_property": ["Our DFT code, r²SCAN+rVV10 single point with Bader charges (8 atoms, 400 k-points): 18 s on 16 vCPUs (AMD EPYC)."]}}